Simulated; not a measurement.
{"what": "One Kr atom of 25 eV hits bare TiN(100), along the normal, as an ion from a plasma would", "aimed_at": "point 1 of an evenly scattered sequence", "series": "Other records change one of the energy, the projectile, the angle, the aim and the surface.", "method": "Born–Oppenheimer dynamics on r²SCAN forces from plane-wave PAW DFT in VASP, at a cutoff of 400 eV, with the PAW files Ti_sv_GW, N_GW_new and Kr_GW, the Γ point, Gaussian smearing of 0.2 eV and no dipole correction. Our script moved the atoms by velocity Verlet, with a varying time step. The slab was relaxed in r²SCAN, to forces of 0.03 eV/Å, and starts at rest, with no thermal or zero-point motion. The Kr arrives as a neutral atom with 25 eV far from the surface, and stands for an ion that has been neutralised on its way in. The atoms at the slab's back are on weak springs, with friction and a mass of at least 16 daltons, so that they take up the shock as a deep solid would. Atoms over 5.3 Å to the side of the first contact have a weaker friction, which takes up what would have spread sideways, unless the projectile has touched them or they're off their sites. Spin-polarised states are tried as atoms come loose, but only for H and for those with two or more unpaired electrons when free, and not always for fast ones, which can be taken out from 1 Å beyond a bond's length. If a trial's state is lower, and the atom or group that gains the moment is loose, that gets the difference back as motion, having been pulled back by too high a state. Otherwise the difference is lost. Whatever comes clear of the slab is taken out of the cell, and its energy is corrected for the rest of its way by calculating it and the slab apart. The run ends 60 fs after the last atom had 1 eV or was on its way out, or at a limit of time or steps. It goes on for up to 510 fs after the hardest collision while a halogen, or a projectile heavier than He, is driven in and most of the energy is potential, since it may then rebound. If a bond has changed, an atom other than H is over 2 Å from its place, or the slab has gained or lost an atom, it's then relaxed with its back held, which is a sudden quench.", "surface": "The slab was cut from the bulk crystal, with 4 atomic layers. The lowest 2 are held at the bulk's places. For this impact it was repeated sideways, to 2.5 times the area and thickened by 2.1 Å of its crystal. The cell is Ti₁₀₀N₁₀₀, over 178 Å², and 8.5 Å thick. Here only 40 atoms count as its back, and the rest are free.", "known_errors": "This is one trajectory, and no yield or mean. The first collision changes smoothly with the aim and the energy, but what leaves and what damage stays can change wholly with a shift of a few tenths of an Å, as a real surface's vibrations would bring. The surface is undamaged, where one under a plasma is soon disordered. The electrons stay in their ground state, so an ion's neutralisation energy and any heating of the electrons are left out. Along the part of its path that lies no more than 1 Å outside the slab, Lindhard and Scharff's formula puts the projectile's loss to them at 0.3 eV (1% of its energy), which is only a rough guide for so slow an atom. The usual cells' sizes and frictions were tested with the learned potential NEP89 and a ZBL repulsion, on 780 impacts of Ar at 25 to 75 eV on 13 surfaces, against cells of about 800 to 1,500 atoms, which for the amorphous ones were wider but no deeper. The projectile's fate was the same in 97%, and the energy that it kept differed by a mean 0.4% of the impact's. Where either cell lost an atom off its top, both lost as many in about 70%. The counts of broken bonds differed by 28% of their mean. This sort of impact hasn't been checked against measurements.", "depths": "Depths count down from the host's top, which is the highest atom of its own elements in the slab at rest, outside any loose molecule, and are negative above that. Bonds are judged by distance.", "first_atoms_near_the_line_of_flight_in_r²SCAN": [{"atom": "N", "depth_Å": 0.0, "off_the_line_by_Å": 1.08, "bonded_to": "5 Ti", "its_shortest_bond_Å": 2.12, "Bader_charge_e": -1.77}, {"atom": "Ti", "depth_Å": 0.18, "off_the_line_by_Å": 1.12, "bonded_to": "5 N", "its_shortest_bond_Å": 1.99, "Bader_charge_e": 1.83}, {"atom": "Ti", "depth_Å": 2.18, "off_the_line_by_Å": 1.08, "bonded_to": "6 N", "its_shortest_bond_Å": 2.11, "Bader_charge_e": 1.76}, {"atom": "N", "depth_Å": 2.16, "off_the_line_by_Å": 1.12, "bonded_to": "6 Ti", "its_shortest_bond_Å": 1.99, "Bader_charge_e": -1.83}], "outcome_in_r²SCAN": "The Kr is reflected, and keeps 7.94 eV (31.8% of its energy). Nothing else leaves within 289 fs. No bond is left broken or new.", "the_trajectory_in_r²SCAN": {"fs": 289, "steps": 113, "the_projectile's_greatest_depth_Å": -0.51, "its_closest_approaches_Å": {"N": 2.05, "Ti": 1.86}, "what_came_clear": [{"what": "Kr", "through": "the top", "clear_after_fs": 230, "kinetic_energy_far_away_eV": 7.94, "degrees_from_the_normal": 5, "turned_by_degrees": 175, "cost_of_the_rest_of_its_way_when_taken_out_eV": 0.02}], "greatest_kinetic_energy_of_one_of_the_slab's_atoms_eV": {"Ti": {"in_the_trajectory": 6.07, "from_a_head-on_collision_of_two_free_atoms": 23.14}, "N": {"in_the_trajectory": 1.68, "from_a_head-on_collision_of_two_free_atoms": 12.27}}, "where_the_energy_is_at_the_end_eV": {"the_motion_of_all_that_left": 7.94, "the_motion_of_all_that_stayed": 5.14, "potential_energy": 6.18, "taken_up_by_friction": 5.59, "lost_by_the_total's_error": 0.15}, "some_steps": {"columns": ["fs", "the projectile's depth, Å", "its kinetic energy, eV", "its nearest atom, Å", "the slab's kinetic energy, eV", "the potential energy, eV"], "rows": [[1.3, -4.05, 25.04, "N 4.19", 0.0, -0.04], [9.8, -3.4, 25.03, "N 3.57", 0.0, -0.05], [18.4, -2.75, 24.83, "N 2.96", 0.0, 0.15], [27.1, -2.1, 23.32, "N 2.41", 0.07, 1.58], [36.4, -1.46, 16.55, "Ti 2.01", 1.24, 7.17], [43.3, -1.09, 8.47, "Ti 1.86", 4.42, 12.11], [51.3, -0.82, 3.37, "Ti 2.06", 8.44, 13.11], [92.9, -0.54, 0.12, "N 2.51", 5.73, 18.97], [157.5, -1.69, 5.2, "N 2.47", 7.76, 9.99], [174.3, -2.32, 7.13, "N 2.72", 8.62, 6.54], [190.5, -3.0, 7.89, "N 3.10", 7.03, 6.85], [219.0, -4.22, 7.98, "N 4.05", 6.19, 6.93], [261.1, null, null, null, 5.69, 6.37]]}}, "the_hardest_collision": {"about": "The step with the greatest force on the projectile, before anything had left. Its potential energy counts from the slab at rest and the projectile far away, and is a single point in each method on r²SCAN's structures. ", "fs": 43.3, "depth_Å": -1.09, "nearest_atom": "Ti", "distance_Å": 1.86, "r²SCAN_force_eV_per_Å": 26.1, "the_projectile's_kinetic_energy_eV": 8.47, "potential_energy_eV": {"r²SCAN": 12.11, "r²SCAN+rVV10": 11.85, "PBEsol": 11.16, "RPBE": 12.84}, "the_methods'_spread": "1.68 eV, which is 7% of the impact's energy"}, "starting_structure": {"about": "36 atoms at and beneath the first contact, relaxed in r²SCAN. All places are in Cartesian Å, with x and y from the aim, and z from the host's top. The line of flight crosses x = y = 0 at z = 1.98.", "cell": [[12.673, 4.224, 0.0], [-4.224, 12.673, 0.0], [0.0, 0.0, 22.5]], "atoms": ["N -1.04 -0.31 0.00", "N 1.08 1.80 0.00", "N 1.08 -2.43 0.00", "N 3.19 -0.31 0.00", "N -3.15 1.80 0.00", "N -3.15 -2.43 0.00", "N -1.04 3.91 0.00", "N -1.04 -4.54 0.00", "Ti 1.08 -0.31 -0.18", "Ti -1.04 1.80 -0.18", "Ti -1.04 -2.43 -0.18", "Ti -3.15 -0.31 -0.18", "Ti 3.19 1.80 -0.18", "Ti 3.19 -2.43 -0.18", "Ti 1.08 3.91 -0.18", "Ti 1.08 -4.54 -0.18", "Ti -3.15 3.91 -0.18", "N 1.08 -0.31 -2.16", "N -1.04 1.80 -2.16", "N -1.04 -2.43 -2.16", "N -3.15 -0.31 -2.16", "N 3.19 1.80 -2.16", "N 3.19 -2.43 -2.16", "N 1.08 3.91 -2.16", "Ti -1.04 -0.31 -2.18", "Ti 1.08 1.80 -2.18", "Ti 1.08 -2.43 -2.18", "Ti 3.19 -0.31 -2.18", "Ti -3.15 1.80 -2.18", "Ti -3.15 -2.43 -2.18", "Ti -1.04 3.91 -2.18", "Ti 1.08 -0.31 -4.26", "Ti -1.04 1.80 -4.26", "Ti -1.04 -2.43 -4.26", "N -1.04 -0.31 -4.28", "N 1.08 1.80 -4.28"]}, "run_times": ["r²SCAN relaxation in VASP, 2 runs (200 atoms): 3,911 to 8,617 s each on 32 vCPUs (AMD EPYC).", "single points of a free atom or molecule in VASP, in several spin states (r²SCAN) (1 atoms): 33 s on 16 vCPUs (AMD EPYC).", "a leg of a r²SCAN trajectory in VASP, 4 runs (201 atoms): 2,791 to 12,378 s each on 32 vCPUs (AMD EPYC).", "single points in VASP (r²SCAN, r²SCAN+rVV10, PBEsol, RPBE), 2 runs (200 to 201 atoms): 1,540 to 2,329 s each on 32 vCPUs (AMD EPYC).", "single points of a free atom or molecule in VASP, in several spin states (r²SCAN, r²SCAN+rVV10, PBEsol, RPBE) (1 atoms): 46 s on 16 vCPUs (AMD EPYC).", "r²SCAN single point in VASP, with Bader's charges by critic2 (200 atoms): 1,158 s on 32 vCPUs (AMD EPYC)."]}